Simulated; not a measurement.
{"formula": "Li2As", "space_group": "P-62c", "property": "plasma frequency and Fermi velocity", "method": {"name": "r²SCAN", "program": "The DFT code and BoltzTraP2 26.3.1", "known_error": "In our tests on 28 metals, its plasma frequencies missed the measured ones by 13% in the median and were mostly too high, most of all in the magnets Fe and FeSn, at 1.7 and 2.6 times the measured."}, "notes": ["BoltzTraP2 interpolated the bands from 2640 irreducible k-points. The sums over the Fermi surface are at 300 K, without spin–orbit coupling. The plasma frequency is Drude's, unscreened. All electrons are taken to have one mean free path λ, which isn't calculated. Correlations that make electrons heavier are left out."], "caution": "Some of these results are doubtful; see the notes after them.", "values": {"plasma_frequency_eV": 3.1, "rms_fermi_velocity_1e5_m_per_s": 5.82, "resistivity_times_mean_free_path_1e-16_ohm_m2": 48.6, "lowest_plasma_frequency_eV": 0.43, "highest_plasma_frequency_eV": 5.34, "resistivity_times_mean_free_path_along_best_axis_1e-16_ohm_m2": 17.7, "resistivity_times_mean_free_path_along_worst_axis_1e-16_ohm_m2": 388}, "structure": {"cell": {"a": 7.348, "c": 6.003}, "sites": [["Li", "6g", 0.2885, 0, 0], ["Li", "6h", 0.011, 0.6327, 0.25], ["As", "2b", 0, 0, 0.25], ["As", "4f", "1/3", "2/3", 0.5351]], "relaxed_in": "r²SCAN", "starting_structure": "a guess, made by putting other elements into another crystal's structure, and relaxing or resizing it with learned potentials"}, "ground_state": {"method": "r²SCAN", "program": "dft", "energy_above_hull_meV_per_atom": 0, "magnetic_order": "none"}, "notes_on_the_results": {"notes": ["The plasma frequency is 0.43 eV in the ab plane and 5.34 along c, with a root mean square of 3.10. On their own k-mesh, these sums have 0.17 states per eV and atom at the Fermi level.", "The resistivity times λ is 388 × 10⁻¹⁶ Ω m² in the ab plane and 17.7 along c, with a harmonic mean of 48.6.", "Its free electrons move almost only along one direction. Such a metal often opens a gap by a Peierls distortion, which needs a larger cell or less symmetry than the relaxation allows."]}, "run_times": {"this_property": ["r²SCAN single point with band energies, 12 runs (18 atoms, 189 k-points): from 10 s (bands at 40 k-points) to 81 s (bands at 1,320 k-points) on 16 vCPUs, summing to 6.6 min.", "BoltzTraP2, band interpolation and Boltzmann transport, 6 runs (18 atoms, 3 bands): from 4 s (72 irreducible k-points) to 90 s (2,640 irreducible k-points) on 4 vCPUs (AMD EPYC), summing to 2.1 min.", "Together these used 1.9 vCPU-hours."]}}